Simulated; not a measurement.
{"property": "segregation of a dopant, solute or vacancy to a planar fault", "host": "ZnO", "host_structure": "wurtzite", "fault": "inversion domain boundary of the type IDB* on (1 0 -1 0)", "guest": "In on a site of Zn, at a charge of +1", "series": ["Guests on sites of Zn at the inversion domain boundary of the type IDB* on (1 0 -1 0) in wurtzite ZnO"], "definition": "A segregation energy is that of the cell with the guest at a site, less that with it at the reference, 7.5 Å from the fault's middle. A negative one means that the fault binds the guest. The two elements change places across the boundary, and one side is shifted by c/2, so that as built no like atoms bond. The cell has a uniform background of opposite charge, and no free carriers. The record is for this charge alone, which needn't be the stable one.", "method": "r²SCAN, with plane waves and PAW, in a fixed periodic cell of 288 sites, in which the faults lie 17 Å apart and the guest 9.7 Å from its images. The learned potential PET-MAD, which knows no charge, relaxed 24 starts, with the guest or its neighbours pushed off each site. r²SCAN relaxed every atom, from each ideal site, shaken and without symmetry. The plane waves faded out smoothly about a cutoff of 540 eV, with Gaussian smearing of 0.01 eV, and energies are taken to zero width. The k-mesh was 2×2×1, shifted off Γ. The DFT code's search for lower electronic states ran on each final structure, and included magnetic ones. HSE06 and PBEsol repeated the main sites as single points on r²SCAN's structures, at 510 and 510 eV. The structures were scaled by 0.999 for PBEsol, which brings the pure host to that functional's own volume. There is no spin–orbit coupling, and no vibration or temperature. Neighbours are listed out to 2.40 Å, or to 1.22 times the nearest one's distance if that is more.", "known_errors": "No segregation energy has been checked against a measurement. Wider or longer cells moved ten guests' energies by 0.003 eV (3%) on average, and at most by 0.019. A search with about three times the starts, and harder shakes, changed one of 32 cases drawn at random by over 0.01 eV: an interstitial H, by 0.08. None of those guests had a lone pair.", "segregation_energy_on_the_site_nearest_the_fault's_middle_eV": {"r2SCAN": 0.018, "HSE06": 0.036, "PBEsol": 0.011}, "agreement": "The methods agree on the sign. They span 0.025, or 115% of their mean size.", "lowest_site_near_the_fault": {"height_ang": -1.89, "segregation_energy_eV": {"r2SCAN": -0.03, "HSE06": -0.029, "PBEsol": -0.028}}, "sites": [{"height_ang": -0.99, "segregation_energy_eV": {"r2SCAN": 0.018, "HSE06": 0.036, "PBEsol": 0.011}, "r2SCAN": {"without_the_guest": {"neighbours_ang": "2 O at 1.951, 1 O at 1.969, 1 O at 2.029", "bader_charge_e": 1.29}, "neighbours_ang": "2 O at 2.045, 1 O at 2.051, 1 O at 2.135", "move_off_the_site_ang": 0.16, "bader_charge_e": 1.85, "gap_on_a_mesh_that_misses_the_band_edges_eV": 1.61}}, {"height_ang": -1.89, "segregation_energy_eV": {"r2SCAN": -0.03, "HSE06": -0.029, "PBEsol": -0.028}, "r2SCAN": {"without_the_guest": {"neighbours_ang": "2 O at 1.952, 2 O at 1.980", "bader_charge_e": 1.3}, "neighbours_ang": "2 O at 2.040, 1 O at 2.060, 1 O at 2.078", "move_off_the_site_ang": 0.02, "bader_charge_e": 1.84, "gap_on_a_mesh_that_misses_the_band_edges_eV": 1.63}}, {"height_ang": -3.77, "segregation_energy_eV": {"r2SCAN": 0.031}, "r2SCAN": {"without_the_guest": {"neighbours_ang": "2 O at 1.969, 2 O at 1.976", "bader_charge_e": 1.29}, "neighbours_ang": "2 O at 2.054, 1 O at 2.060, 1 O at 2.070", "move_off_the_site_ang": 0.01, "bader_charge_e": 1.84, "gap_on_a_mesh_that_misses_the_band_edges_eV": 1.62}}, {"height_ang": -4.7, "segregation_energy_eV": {"r2SCAN": -0.005}, "r2SCAN": {"without_the_guest": {"neighbours_ang": "3 O at 1.970, 1 O at 1.979", "bader_charge_e": 1.29}, "neighbours_ang": "3 O at 2.055, 1 O at 2.074", "move_off_the_site_ang": 0.0, "bader_charge_e": 1.84, "gap_on_a_mesh_that_misses_the_band_edges_eV": 1.64}}, {"height_ang": -6.57, "segregation_energy_eV": {"r2SCAN": 0.006}, "r2SCAN": {"without_the_guest": {"neighbours_ang": "3 O at 1.970, 1 O at 1.978", "bader_charge_e": 1.29}, "neighbours_ang": "3 O at 2.055, 1 O at 2.073", "move_off_the_site_ang": 0.0, "bader_charge_e": 1.84, "gap_on_a_mesh_that_misses_the_band_edges_eV": 1.64}}, {"height_ang": -7.5, "role": "the reference", "stands_at_eV": 0.0, "r2SCAN": {"without_the_guest": {"neighbours_ang": "3 O at 1.970, 1 O at 1.979", "bader_charge_e": 1.29}, "neighbours_ang": "3 O at 2.055, 1 O at 2.074", "move_off_the_site_ang": 0.0, "bader_charge_e": 1.84, "gap_on_a_mesh_that_misses_the_band_edges_eV": 1.65}}], "clean_fault_r2SCAN": {"energy_mJ_per_m2": 167, "expansion_along_the_normal_ang": 0.059, "volume_for_each_site_ang3": 11.85}, "perfect_crystal_r2SCAN": {"space_group": "P6_3mc (186)", "unstrained_cell_to_which_the_indices_refer": {"a_ang": 3.236, "b_ang": 3.236, "c_ang": 5.212, "alpha": 90.0, "beta": 90.0, "gamma": 120.0}, "bulk_modulus_at_fixed_shape_and_sites_GPa": 150, "unstrained_gap_eV": 1.26}, "structures_r2SCAN": {"about": "The atoms are those nearest the guest, in Å from it, with z along the fault's normal.", "cell_ang": [[9.707, 0.0, 0.0], [0.0, 10.423, 0.0], [0.0, 0.0, 33.743]], "at_a_height_of_-0.99_ang": ["In 0.000 0.000 0.000", "O -1.713 0.487 -1.005", "O 1.713 0.487 -1.004", "O 0.000 -0.114 2.048", "O 0.000 -2.135 0.003", "O 0.000 2.853 0.011", "Zn 0.000 -2.188 2.009", "Zn -1.677 2.508 -0.972", "Zn 1.678 2.508 -0.972", "Zn -3.294 -0.170 -0.024", "Zn 3.294 -0.170 -0.024", "Zn -1.646 -0.203 -2.898", "Zn 1.646 -0.203 -2.898", "Zn -1.623 -2.817 -0.932", "Zn 1.623 -2.817 -0.932", "Zn 1.673 0.502 2.938", "Zn -1.674 0.502 2.938"], "at_the_reference": ["In 0.000 0.000 0.000", "O 1.689 0.630 0.987", "O 0.000 0.628 -1.957", "O -1.689 0.630 0.987", "O 0.000 -2.074 -0.003", "O 0.000 3.127 -0.004", "Zn -1.656 2.648 0.966", "Zn 1.657 2.648 0.966", "Zn 0.000 2.647 -1.928", "Zn 3.292 -0.037 -0.004", "Zn -3.291 -0.037 -0.004", "Zn -1.655 -2.694 0.961", "Zn 1.655 -2.694 0.961", "Zn 0.000 -2.692 -1.924", "Zn 1.662 -0.030 -2.878", "Zn -1.661 -0.030 -2.878", "Zn 1.646 -0.026 2.893", "Zn -1.647 -0.026 2.894"]}, "run_times": ["r²SCAN relaxation of the perfect crystal, in the DFT code (4 atoms): 13 s on 8 vCPUs (AMD EPYC).", "a search of a boundary's structures on the learned potential PET-MAD (48 atoms): 48 s on 16 vCPUs (Intel Xeon).", "r²SCAN relaxation of a fault, with single points of it and of the perfect crystal, in the DFT code (48 atoms): 242 s on 16 vCPUs (AMD EPYC).", "a search of a guest's sites and forms on the learned potential PET-MAD (288 atoms): 207 s on 16 vCPUs (Intel Xeon).", "r²SCAN runs of the wide cell without a guest, in the DFT code, 2 runs (288 atoms): 22 to 182 s each on 16 vCPUs (AMD EPYC).", "r²SCAN relaxation and single point of a guest at one site, in the DFT code, 6 runs (288 atoms): 646 to 3,519 s each on 16 vCPUs (AMD EPYC, Intel Xeon).", "HSE06 single points on r²SCAN's structures, in the DFT code (288 atoms): 116 s on one H100.", "PBEsol search for the perfect crystal's volume, in the DFT code (4 atoms): 4 s on 8 vCPUs (AMD EPYC).", "PBEsol single points on r²SCAN's structures, in the DFT code, 3 runs (288 atoms): 494 to 667 s each on 16 vCPUs (AMD EPYC 9755, Intel Xeon Platinum 8488C)."]}